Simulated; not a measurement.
{"series": "Adsorption of the compounds MF3 on TiN(111), with a full layer of NH in the places of the next N", "what_changes": "the central atom M", "about": "These values are gathered from the members' own records, and the series may have further members that aren't given here. A pair of members is compared in the methods that have both. The methods disagree on it if two put it in opposite orders, each by more than any stated margin, and it's otherwise too close to tell if one is within that margin. Signs are counted likewise. A percentage is null where the mean size is within the margin. Agreement between methods doesn't show that they're right.", "quantities": [{"quantity": "adsorption energy, in eV", "methods_and_checks": ["Plane-wave PAW DFT, with one adsorbate in a periodic slab's cell. A learned potential proposed the poses, r²SCAN+rVV10 relaxed the best, and the other functionals took its lowest structure, which they relaxed again on metals and left as it was elsewhere, so another form may be lower in them. Each value is for the lowest structure found in which the adsorbate stays whole, counted from the clean slab and the free adsorbate, and is negative for binding. A member that reacted in every start, or in effect in its lowest structure, is missing. Reactions weren't searched for and no barrier was calculated, so a member with no remark on a lower product may be only metastable too. Members can also differ in their cell, as each one's coverage shows, and unlike surfaces in their slab's thickness and in how fully they're ended."], "members": [{"member": "BF3", "note": "1.1 per nm²; B bonded to the surface's N at 1.59 Å, hydrogen-bonded; its class is unchecked against measurements", "r²SCAN+rVV10": -0.87, "rev-vdW-DF2": -0.72, "vdW-DF2": -0.33}, {"member": "NF3", "note": "1.1 per nm²; no bond to the surface; the search also met a lower product of a reaction, at -2.99 eV in r²SCAN+rVV10; its class is unchecked against measurements", "r²SCAN+rVV10": -0.2, "rev-vdW-DF2": -0.15}], "agreement": {"margin": 0.05, "all methods": {"on_each_member's_sign": {"agree": 2, "disagree": 0}, "on_each_pair's_order": {"agree": 1, "disagree": 0}}, "rev-vdW-DF2 against r²SCAN+rVV10": {"on_each_member's_sign": {"agree": 2, "disagree": 0}, "on_each_pair's_order": {"agree": 1, "disagree": 0}, "mean_difference": 0.1, "mean_absolute_difference_as_percent_of_the_mean_size": 18.7, "mean_absolute_difference_in_changes_between_members_as_percent_of_their_mean_size": 14.9}}}]}